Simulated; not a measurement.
{"material": "Fm-3m CaS(100) on R-3m SmSI(0001)", "family": "junctions of semiconductors and insulators", "design": {"substrate": "SmSI", "film": "CaS", "fit": 1}, "method": "One abrupt interface between two stoichiometric slabs in vacuum, at 0 K, with the film strained to the substrate. Each crystal was relaxed beforehand in r²SCAN+rVV10 in VASP. The learned potential PET-MAD ranked its faces and endings, and with D3 chose the arrangement, and but for a ferromagnet set the film's thinning and inner displacements and each slab's far face, which DFT holds as they are. r²SCAN+rVV10 in our DFT code (PAW, 480 eV, dipole correction) relaxed up to 6 Å on each side of the interface, and the same atoms of each slab alone, for up to three pairs of endings. The values are those of the pair with the highest work of separation less what its two cuts cost in the potential. Band edges are those of the unstrained bulk crystals in HSE06, plus any spin–orbit shift from r²SCAN in VASP, lined up by the atoms' potentials in each slab's middle, and followed to the interface along any field there.", "check_against_measurements": {"summary": "The valence offsets were compared with published measurements on 103 pairs, whatever face was measured, and the conduction offsets on 40, many of them derived from measured gaps. They were 0.91 and 0.93 eV off (root mean square). Half of the valence offsets were within 0.38 eV, but 19 missed by over 1 eV, and the worst by 3.9 eV. Sorted afterwards, those with a face that is said to be made neutral by a partly filled plane, or with a warning of a field, did no better than predicting no change, and those with a gap of over 6 eV were about 1.2 eV off. The work and the dipole are unchecked. About a fifth of the library was added after this comparison: most of its magnets, ordered alloys and semimetals, every crystal of over 24 atoms, and those with Pr, Nd or a noble gas.", "properties": {"valence offset": {"bar": "missed, with a mean error in a change of 0.92 eV, against a bar of 0.35 and 1.76 for predicting no change", "least_change_taken_as_resolved": "0.95 eV"}, "conduction offset": {"bar": "missed, with a mean error in a change of 0.70 eV, against a bar of 0.35 and 1.42 for predicting no change", "least_change_taken_as_resolved": "0.95 eV"}}}, "known_limit": "Where our DFT code holds a lanthanide's 4f shell in the core, it uses pslibrary's PAW files with an added f projector. That projector was set by agreement with VASP, so a repeat in VASP isn't wholly independent. Our DFT code often warns that a k-mesh, which is shifted off Γ, lacks the crystal's symmetry. For 107 bulk crystals with that warning, the HSE06 gaps were within 0.1 eV of VASP's. Its effect on the slabs is untested.", "warnings": ["The 4f electrons of Sm are held in the core, as for a trivalent atom.", "Nothing tests whether the two crystals would react, or whether this interface could be grown. Other faces, endings or oxygen contents can give very different values."], "substrate": {"formula": "SmSI", "space_group": "R-3m", "lattice_lengths_A": [4.557, 4.557, 32.732], "face": "(0001)", "cells_in_the_ending": 1, "outer_planes_before_relaxing": "I, Sm at 2.0 Å, S at 2.8 Å", "hse06_gap_eV": 3.18, "spin_orbit_coupling_included": true, "bare_ionisation_energy_eV": 6.58, "bare_electron_affinity_eV": 3.41}, "film": {"formula": "CaS", "space_group": "Fm-3m", "lattice_lengths_A": [5.684, 5.684, 5.684], "face": "(100)", "cells_in_the_ending": 1, "outer_planes_before_relaxing": "CaS, CaS at 2.8 Å", "hse06_gap_eV": 3.4, "spin_orbit_coupling_included": false, "bare_ionisation_energy_eV": 5.4, "bare_electron_affinity_eV": 2.0}, "fit": "8 cells of CaS(100) on 7 of SmSI(0001), with [01-1] along [10-10], in 125.9 Å² and 196 atoms; the film is strained by −0.8% and −1.8% in the plane and +0.7% along its normal", "values": {"valence_offset_eV": 1.39, "conduction_offset_eV": 1.61, "work_of_separation_J_per_m2": 0.25, "shortest_distance_across_A": 3.44, "interface_dipole_eV": 0.21, "alignment": "staggered (type II), with the lower conduction edge in SmSI and the higher valence edge in CaS"}, "standard_errors": {}, "definitions": {"valence_offset_eV": "The film's valence edge less the substrate's.", "conduction_offset_eV": "The film's conduction edge less the substrate's.", "work_of_separation_J_per_m2": "The energy to part the interface into two relaxed slabs, with the film still strained.", "shortest_distance_across_A": "The shortest distance between an atom of the substrate and one of the film.", "interface_dipole_eV": "How far joining raises the film's levels against the substrate's, from where a common vacuum level puts them."}, "search": ["the learned potential PET-MAD, with D3's dispersion, relaxed 32 placings, and has a work of separation of 0.34 J/m² for this one", "SmSI ends, before relaxing and in one cell of its face, in I, Sm at 2.0 Å, S at 2.8 Å", "CaS ends, before relaxing and in one cell of its face, in CaS, CaS at 2.8 Å", "the potential has no spin, and was given Y in place of Sm"], "other_endings": [], "bonding": "shortest distance across 3.44 Å (Ca–I, the film's atom first); contacts within 1.17 times their covalent radii and 0.7 Å of both atoms' shortest: Ca–I 3.2 per nm² at 3.44–3.54 Å", "structure": {"cell_A": [[0.0, 7.892, 0.0], [-15.948, -3.946, 0.0], [0.0, 0.0, 51.84]], "symbols": "I Sm S S Sm I I Sm S S Sm I I Sm S S Sm I I Sm S S Sm I I Sm S S Sm I I Sm S S Sm I I Sm S S Sm I I Sm S S Sm I I Sm S S Sm I I Sm S S Sm I I Sm S S Sm I I Sm S S Sm I I Sm S S Sm I I Sm S S Sm I Ca S Ca S Ca S Ca S Ca S Ca S Ca S Ca S Ca S Ca S Ca S Ca S Ca S Ca S Ca S Ca S Ca S Ca S Ca S Ca S Ca S Ca S Ca S Ca S Ca S Ca S Ca S Ca S Ca S Ca S Ca S Ca S Ca S Ca S Ca S Ca S Ca S Ca S Ca S Ca S Ca S Ca S Ca S Ca S Ca S Ca S Ca S Ca S Ca S Ca S Ca S Ca S Ca S Ca S Ca S Ca S", "substrate_atoms": 84, "positions_from_the_learned_potential_A": [[-11.39, 3.95, 6.54], [-13.67, 2.63, 8.49], [-11.39, 1.32, 9.2], [-13.67, 2.63, 11.21], [-11.39, 1.32, 11.98], [-13.67, 0.0, 13.98], [-13.67, 2.63, 17.29], [-11.39, 1.32, 19.3], [-13.67, 0.0, 20.06], [-11.39, 1.32, 22.09], [-11.4, 3.95, 22.76], [-13.68, 2.62, 24.72], [-6.84, 3.95, 6.54], [-9.11, 2.63, 8.49], [-6.83, 1.32, 9.2], [-9.11, 2.63, 11.21], [-6.84, 1.32, 11.98], [-9.11, 0.0, 13.98], [-9.11, 2.63, 17.29], [-6.84, 1.32, 19.3], [-9.11, 0.0, 20.06], [-6.82, 1.31, 22.09], [-6.85, 3.94, 22.76], [-9.09, 2.62, 24.73], [-9.11, 0.0, 6.54], [-11.39, -1.32, 8.49], [-9.11, 5.26, 9.2], [-11.39, -1.32, 11.21], [-9.11, 5.26, 11.98], [-11.39, 3.95, 13.98], [-11.39, -1.32, 17.29], [-9.11, 5.26, 19.3], [-11.39, 3.95, 20.06], [-9.12, 5.26, 22.08], [-9.1, 0.0, 22.77], [-11.4, -1.32, 24.74], [-2.28, 3.95, 6.54], [-4.56, 2.63, 8.49], [-2.28, 1.32, 9.2], [-4.56, 2.63, 11.21], [-2.28, 1.32, 11.98], [-4.56, 0.0, 13.98], [-4.56, 2.63, 17.29], [-2.28, 1.32, 19.3], [-4.56, 0.0, 20.06], [-2.27, 1.32, 22.09], [-2.29, 3.95, 22.76], [-4.52, 2.62, 24.74], [-4.56, 0.0, 6.54], [-6.84, -1.32, 8.49], [-4.56, 5.26, 9.2], [-6.84, -1.32, 11.21], [-4.56, 5.26, 11.98], [-6.84, 3.95, 13.98], [-6.84, -1.32, 17.29], [-4.56, 5.26, 19.3], [-6.84, 3.95, 20.06], [-4.57, 5.26, 22.09], [-4.54, 0.0, 22.76], [-6.87, -1.33, 24.74], [-13.67, 0.0, 6.54], [-0.0, 2.63, 8.49], [-13.67, -2.63, 9.2], [-0.0, 2.63, 11.21], [-13.67, -2.63, 11.98], [-15.95, -3.95, 13.98], [-0.0, 2.63, 17.29], [-13.67, -2.63, 19.3], [-15.95, -3.95, 20.06], [-13.67, -2.63, 22.08], [-13.67, 0.01, 22.76], [-15.93, -1.32, 24.74], [-0.0, 0.0, 6.54], [-2.28, 6.58, 8.49], [-15.95, 1.32, 9.2], [-2.28, 6.58, 11.21], [-0.0, 5.26, 11.98], [-2.28, 3.95, 13.98], [-2.28, 6.58, 17.29], [-0.0, 5.26, 19.3], [-2.28, 3.95, 20.06], [-0.01, 5.26, 22.09], [-15.94, 3.95, 22.76], [-2.31, 6.56, 24.73], [-15.61, 2.64, 45.21], [-1.66, 0.66, 45.3], [-1.66, 0.67, 42.44], [-15.61, 2.64, 42.41], [-15.62, 2.64, 39.57], [-1.66, 0.67, 39.57], [-1.66, 0.67, 36.71], [-15.62, 2.64, 36.71], [-15.62, 2.64, 33.85], [-1.66, 0.67, 33.85], [-1.66, 0.66, 30.96], [-15.62, 2.64, 31.02], [-15.61, 2.63, 28.17], [-1.66, 0.66, 28.16], [-15.61, -1.31, 45.21], [-1.66, 4.61, 45.3], [-1.66, 4.61, 42.44], [-15.61, -1.31, 42.41], [-15.62, -1.31, 39.57], [-1.66, 4.61, 39.57], [-1.66, 4.61, 36.71], [-15.62, -1.31, 36.71], [-15.62, -1.31, 33.85], [-1.66, 4.61, 33.85], [-1.66, 4.6, 30.96], [-15.62, -1.31, 31.02], [-15.62, -1.31, 28.16], [-1.66, 4.6, 28.16], [-3.65, 6.58, 45.21], [-5.65, 0.66, 45.3], [-5.64, 0.67, 42.44], [-3.65, 6.59, 42.41], [-3.66, 6.58, 39.57], [-5.65, 0.67, 39.57], [-5.65, 0.67, 36.71], [-3.66, 6.58, 36.71], [-3.66, 6.58, 33.85], [-5.65, 0.67, 33.85], [-5.65, 0.66, 30.96], [-3.66, 6.58, 31.01], [-3.65, 6.58, 28.16], [-5.65, 0.66, 28.15], [-3.65, 2.64, 45.21], [-5.65, 4.61, 45.3], [-5.64, 4.61, 42.44], [-3.65, 2.64, 42.41], [-3.66, 2.64, 39.57], [-5.65, 4.61, 39.57], [-5.65, 4.61, 36.71], [-3.66, 2.64, 36.71], [-3.66, 2.64, 33.85], [-5.65, 4.61, 33.85], [-5.65, 4.61, 30.96], [-3.66, 2.64, 31.02], [-3.66, 2.63, 28.16], [-5.65, 4.61, 28.15], [-7.64, -1.31, 45.21], [-9.63, 0.66, 45.3], [-9.63, 0.67, 42.44], [-7.64, -1.31, 42.41], [-7.64, -1.31, 39.57], [-9.64, 0.67, 39.57], [-9.64, 0.67, 36.71], [-7.64, -1.31, 36.71], [-7.64, -1.31, 33.85], [-9.64, 0.67, 33.85], [-9.64, 0.66, 30.96], [-7.64, -1.31, 31.02], [-7.64, -1.31, 28.16], [-9.64, 0.66, 28.16], [-7.64, 2.64, 45.21], [-9.63, 4.61, 45.3], [-9.63, 4.61, 42.44], [-7.64, 2.64, 42.41], [-7.64, 2.64, 39.57], [-9.64, 4.61, 39.57], [-9.64, 4.61, 36.71], [-7.64, 2.64, 36.71], [-7.64, 2.64, 33.85], [-9.64, 4.61, 33.85], [-9.64, 4.61, 30.96], [-7.64, 2.64, 31.01], [-7.65, 2.63, 28.16], [-9.64, 4.61, 28.16], [-11.63, -1.31, 45.21], [-13.62, 0.66, 45.3], [-13.62, 0.67, 42.44], [-11.63, -1.31, 42.41], [-11.63, -1.31, 39.57], [-13.62, 0.67, 39.57], [-13.62, 0.67, 36.71], [-11.63, -1.31, 36.71], [-11.63, -1.31, 33.85], [-13.62, 0.67, 33.85], [-13.62, 0.66, 30.96], [-11.63, -1.31, 31.02], [-11.63, -1.31, 28.16], [-13.62, 0.66, 28.17], [-11.63, 2.64, 45.21], [-13.62, -3.28, 45.3], [-13.62, -3.28, 42.44], [-11.63, 2.64, 42.41], [-11.63, 2.64, 39.57], [-13.62, -3.28, 39.57], [-13.62, -3.28, 36.71], [-11.63, 2.64, 36.71], [-11.63, 2.64, 33.85], [-13.62, -3.28, 33.85], [-13.62, -3.28, 30.96], [-11.63, 2.64, 31.02], [-11.63, 2.63, 28.18], [-13.62, -3.28, 28.16]], "relaxed_positions_A": [[-11.39, 3.95, 6.54], [-13.67, 2.63, 8.49], [-11.39, 1.32, 9.2], [-13.67, 2.63, 11.21], [-11.39, 1.32, 11.98], [-13.67, 0.0, 13.98], [-13.67, 2.63, 17.29], [-11.39, 1.32, 19.3], [-13.67, 0.0, 20.06], [-11.39, 1.31, 22.12], [-11.4, 3.94, 22.87], [-13.67, 2.62, 24.85], [-6.84, 3.95, 6.54], [-9.11, 2.63, 8.49], [-6.83, 1.32, 9.2], [-9.11, 2.63, 11.21], [-6.84, 1.32, 11.98], [-9.11, 0.0, 13.98], [-9.11, 2.63, 17.29], [-6.84, 1.32, 19.3], [-9.11, 0.0, 20.06], [-6.82, 1.31, 22.12], [-6.85, 3.95, 22.88], [-9.09, 2.62, 24.85], [-9.11, 0.0, 6.54], [-11.39, -1.32, 8.49], [-9.11, 5.26, 9.2], [-11.39, -1.32, 11.21], [-9.11, 5.26, 11.98], [-11.39, 3.95, 13.98], [-11.39, -1.32, 17.29], [-9.11, 5.26, 19.3], [-11.39, 3.95, 20.06], [-9.12, 5.26, 22.12], [-9.1, 0.0, 22.88], [-11.4, -1.32, 24.86], [-2.28, 3.95, 6.54], [-4.56, 2.63, 8.49], [-2.28, 1.32, 9.2], [-4.56, 2.63, 11.21], [-2.28, 1.32, 11.98], [-4.56, 0.0, 13.98], [-4.56, 2.63, 17.29], [-2.28, 1.32, 19.3], [-4.56, 0.0, 20.06], [-2.27, 1.32, 22.12], [-2.29, 3.95, 22.88], [-4.54, 2.62, 24.86], [-4.56, 0.0, 6.54], [-6.84, -1.32, 8.49], [-4.56, 5.26, 9.2], [-6.84, -1.32, 11.21], [-4.56, 5.26, 11.98], [-6.84, 3.95, 13.98], [-6.84, -1.32, 17.29], [-4.56, 5.26, 19.3], [-6.84, 3.95, 20.06], [-4.57, 5.26, 22.12], [-4.54, -0.0, 22.88], [-6.85, -1.32, 24.86], [-13.67, 0.0, 6.54], [-0.0, 2.63, 8.49], [-13.67, -2.63, 9.2], [0.0, 2.63, 11.21], [-13.67, -2.63, 11.98], [-15.95, -3.95, 13.98], [0.0, 2.63, 17.29], [-13.67, -2.63, 19.3], [-15.95, -3.95, 20.06], [-13.67, -2.63, 22.11], [-13.67, 0.0, 22.88], [-15.94, -1.32, 24.86], [-0.0, 0.0, 6.54], [-2.28, 6.58, 8.49], [-15.95, 1.32, 9.2], [-2.28, 6.58, 11.21], [0.0, 5.26, 11.98], [-2.28, 3.95, 13.98], [-2.28, 6.58, 17.29], [0.0, 5.26, 19.3], [-2.28, 3.95, 20.06], [-0.01, 5.26, 22.12], [-15.94, 3.94, 22.87], [-2.3, 6.57, 24.85], [-15.61, 2.63, 45.29], [-1.66, 0.65, 45.37], [-1.66, 0.66, 42.51], [-15.61, 2.63, 42.48], [-15.62, 2.63, 39.64], [-1.66, 0.65, 39.64], [-1.66, 0.65, 36.78], [-15.62, 2.63, 36.78], [-15.62, 2.63, 33.92], [-1.66, 0.65, 33.92], [-1.66, 0.66, 31.06], [-15.62, 2.63, 31.08], [-15.61, 2.63, 28.3], [-1.66, 0.66, 28.2], [-15.61, -1.32, 45.29], [-1.66, 4.6, 45.37], [-1.66, 4.6, 42.51], [-15.61, -1.32, 42.48], [-15.62, -1.32, 39.64], [-1.66, 4.6, 39.64], [-1.66, 4.6, 36.78], [-15.62, -1.32, 36.78], [-15.62, -1.32, 33.92], [-1.66, 4.6, 33.92], [-1.66, 4.6, 31.06], [-15.62, -1.32, 31.08], [-15.62, -1.32, 28.29], [-1.66, 4.6, 28.2], [-3.65, 6.57, 45.29], [-5.65, 0.65, 45.37], [-5.64, 0.66, 42.51], [-3.65, 6.57, 42.48], [-3.66, 6.57, 39.64], [-5.65, 0.65, 39.64], [-5.65, 0.65, 36.78], [-3.66, 6.57, 36.78], [-3.66, 6.57, 33.92], [-5.65, 0.65, 33.92], [-5.65, 0.65, 31.06], [-3.66, 6.57, 31.08], [-3.65, 6.57, 28.29], [-5.65, 0.65, 28.19], [-3.65, 2.63, 45.29], [-5.65, 4.6, 45.37], [-5.64, 4.6, 42.51], [-3.65, 2.63, 42.48], [-3.66, 2.63, 39.64], [-5.65, 4.6, 39.64], [-5.65, 4.6, 36.78], [-3.66, 2.63, 36.78], [-3.66, 2.63, 33.92], [-5.65, 4.6, 33.92], [-5.65, 4.6, 31.06], [-3.66, 2.63, 31.08], [-3.66, 2.63, 28.28], [-5.65, 4.6, 28.19], [-7.64, -1.32, 45.29], [-9.63, 0.65, 45.37], [-9.63, 0.66, 42.51], [-7.64, -1.32, 42.48], [-7.64, -1.32, 39.64], [-9.64, 0.65, 39.64], [-9.64, 0.65, 36.78], [-7.64, -1.32, 36.78], [-7.64, -1.32, 33.92], [-9.64, 0.65, 33.92], [-9.64, 0.65, 31.06], [-7.64, -1.32, 31.08], [-7.64, -1.32, 28.29], [-9.64, 0.65, 28.2], [-7.64, 2.63, 45.29], [-9.63, 4.6, 45.37], [-9.63, 4.6, 42.51], [-7.64, 2.63, 42.48], [-7.64, 2.63, 39.64], [-9.64, 4.6, 39.64], [-9.64, 4.6, 36.78], [-7.64, 2.63, 36.78], [-7.64, 2.63, 33.92], [-9.64, 4.6, 33.92], [-9.64, 4.6, 31.06], [-7.64, 2.63, 31.08], [-7.65, 2.63, 28.29], [-9.64, 4.6, 28.2], [-11.63, -1.32, 45.29], [-13.62, 0.65, 45.37], [-13.62, 0.66, 42.51], [-11.63, -1.32, 42.48], [-11.63, -1.32, 39.64], [-13.62, 0.65, 39.64], [-13.62, 0.65, 36.78], [-11.63, -1.32, 36.78], [-11.63, -1.32, 33.92], [-13.62, 0.65, 33.92], [-13.62, 0.65, 31.06], [-11.63, -1.32, 31.08], [-11.63, -1.32, 28.29], [-13.62, 0.65, 28.2], [-11.63, 2.63, 45.29], [-13.62, -3.29, 45.37], [-13.62, -3.29, 42.51], [-11.63, 2.63, 42.48], [-11.63, 2.63, 39.64], [-13.62, -3.29, 39.64], [-13.62, -3.29, 36.78], [-11.63, 2.63, 36.78], [-11.63, 2.63, 33.92], [-13.62, -3.29, 33.92], [-13.62, -3.29, 31.06], [-11.63, 2.63, 31.08], [-11.63, 2.63, 28.3], [-13.62, -3.29, 28.2]], "largest_force_eV_per_A": 0.027}, "run_times": ["structure search with the learned potential PET-MAD and D3 (196 atoms): 110 s on 16 vCPUs (Intel Xeon).", "r²SCAN+rVV10 potentials and edges of a bulk crystal in our DFT code, 2 runs (2 to 6 atoms): 4 to 8 s each on 16 vCPUs (AMD EPYC).", "HSE06 band edges of a bulk crystal in our DFT code (6 atoms): 45 s on 16 vCPUs (AMD EPYC).", "HSE06 band edges of a bulk crystal in our DFT code (2 atoms): 10 s on 16 vCPUs (Intel Xeon).", "r²SCAN+rVV10 relaxation of a slab in our DFT code, 3 runs (84 to 196 atoms): 124 to 1,062 s each on 16 vCPUs (AMD EPYC, Intel Xeon).", "r²SCAN+rVV10 single point of a slab in our DFT code, 3 runs (84 to 196 atoms): 83 to 542 s each on 16 vCPUs (AMD EPYC, Intel Xeon)."]}